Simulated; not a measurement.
{"material": "P4/mmm FePt(101) on Fm-3m K₂Pt(111)", "family": "metals on semiconductors and insulators", "design": {"substrate": "K2Pt", "film": "FePt", "fit": 1}, "method": "One abrupt interface between two stoichiometric slabs in vacuum, at 0 K, with the film strained to the substrate. Indices are on the axes of each space group's standard setting. Each crystal was relaxed beforehand in r²SCAN+rVV10 in VASP. The learned potential PET-MAD ranked its faces and endings, and with D3 chose the arrangement, and but for magnetic metals and some other magnets set the film's thinning and inner displacements and each slab's far face, which DFT holds as they are. r²SCAN+rVV10 in our DFT code (PAW, 480 eV, dipole correction) relaxed up to 6 Å on each side of the interface, and the same atoms of each slab alone, for up to three pairs of endings. The values are those of the pair with the highest work of separation less the cost of its two cuts, which is the potential's less what the bare slabs gain in DFT. Band edges are those of the unstrained bulk crystals in HSE06, plus any spin–orbit shift from r²SCAN in VASP, lined up by the atoms' potentials in each slab's middle, and followed to the interface along any field there.", "check_against_measurements": {"summary": "The barriers were compared with published measurements on 249 pairs, whatever face was measured and with a pair's two barriers related by its measured gap, and were 0.45 eV off for electrons and 0.53 for holes (root mean square), with the largest misses on wide gaps. Their differences between two substrates under one metal beat predicting none, though for electrons only narrowly without the gaps of over 5 eV, but those between two metals on one substrate didn't: they were 0.44 eV off against 0.38, though 70% of those measured at 0.2 eV or more had the right sign. The works were compared with those of 62 pairs, mostly from liquid drops on ceramics or glass and then raised by 28% (the median by which the solid metals' calculated surface energies exceed their liquids' measured surface tensions), and were 0.76 J/m² too high on average, most of all on nitrides, SiC and diamond, and their differences were worse than predicting none (1.04 against 0.54 J/m²). The dipole is unchecked. Where two metals' barriers were calculated to differ by 0.65 eV or more, the measured difference was typically a third of that, so a ranking of metals is the calculation's, and may not hold in real contacts. The 25 electron barriers that were calculated at 0.6 eV or less, with 1.5 eV or more for holes, were 0.5 eV too low on average. About a fifth of the library was added after this comparison: most of its magnets, ordered alloys and semimetals, every crystal of over 24 atoms, and those with Pr, Nd or a noble gas. Eleven electron barriers with those metals, seven of them Cr's, were then 0.77 eV off, or 0.43 without Cr on BN, which was 2.2 eV too low. Three more were stopped unfinished.", "properties": {"electron barrier": {"bar": "missed, with an error in a change of substrate of 0.63 eV, against a bar of 0.40 and 1.31 for predicting no change", "least_change_taken_as_resolved": "0.65 eV"}, "hole barrier": {"bar": "missed, with an error in a change of substrate of 0.80 eV, against a bar of 0.40 and 1.71 for predicting no change", "least_change_taken_as_resolved": "0.8 eV"}}, "failed": {"a barrier's change between two metals on one substrate": "an error of 0.44 eV, against a bar of 0.40 and 0.38 for predicting no change", "work of separation": "an error in a change of 1.04 J/m², against a bar of 0.45 and 0.54 for predicting no change"}}, "known_limit": "Against measurements of liquid metals on crystals with a gap, this method's works of separation did worse than predicting no change. They are those of ideal, clean faces, and can be many times the measured ones, above all on diamond, SiC and nitrides. Our DFT code often warns that a k-mesh, which is shifted off Γ, lacks the crystal's symmetry. For 107 bulk crystals with that warning, the HSE06 gaps were within 0.1 eV of VASP's. Its effect on the slabs is untested.", "warnings": ["Nothing tests how far the two crystals would react in time, or whether this interface could be grown. Other faces, endings or oxygen contents can give very different values."], "caution": "Some of these results are doubtful; see the notes after them.", "substrate": {"formula": "K2Pt", "space_group": "Fm-3m", "lattice_lengths_A": [7.495, 7.495, 7.495], "face": "(111)", "cells_in_the_ending": 1, "outer_planes_before_relaxing": "K, Pt at 1.1 Å, K at 2.2 Å", "on_the_relaxed_bare_face": "each element's outermost atom lies at a depth of 0.0 Å for K and 1.1 Å for Pt", "hse06_gap_eV": 1.82, "r2scan_rvv10_gap_without_spin_orbit_coupling_eV": 1.55, "spin_orbit_coupling_included": true, "bare_ionisation_energy_eV": 3.04, "bare_electron_affinity_eV": 1.22}, "film": {"formula": "FePt", "space_group": "P4/mmm", "lattice_lengths_A": [2.727, 2.727, 3.709], "face": "(101)", "cells_in_the_ending": 1, "outer_planes_before_relaxing": "FePt, FePt at 2.2 Å", "on_the_relaxed_bare_face": "each element's outermost atom lies at a depth of 0.0 Å for Fe and 0.3 Å for Pt", "note": "The lattice lengths are the unstrained crystal's, and the bare levels the strained film's.", "bare_work_function_eV": 4.83}, "fit": "2 cells of FePt(101) on 1 of K₂Pt(111), with [11-1] along [10-1], in 24.3 Å² and 42 atoms; the film is strained by −0.3% and −2.8% in the plane and +1.7% along its normal", "values": {"electron_barrier_eV": 0.24, "hole_barrier_eV": 1.58, "work_of_separation_J_per_m2": 1.65, "shortest_distance_across_A": 2.51, "interface_dipole_eV": 3.37}, "standard_errors": {"electron_barrier_eV": 0.2, "hole_barrier_eV": 0.2, "interface_dipole_eV": 0.2}, "definitions": {"electron_barrier_eV": "The substrate's conduction edge less the Fermi level.", "hole_barrier_eV": "The Fermi level less the substrate's valence edge.", "work_of_separation_J_per_m2": "The energy to part the interface into two relaxed slabs, with the film still strained.", "shortest_distance_across_A": "The shortest distance between an atom of the substrate and one of the film.", "interface_dipole_eV": "How far joining raises the film's levels against the substrate's, from where a common vacuum level puts them.", "standard_errors": "Rough allowances for tied endings, a field in a slab, charge in r²SCAN's bands or a semimetal's gap on the k-mesh. They aren't statistical, and leave out the method's own error."}, "search": ["the learned potential PET-MAD, with D3's dispersion, relaxed 32 placings, and has a work of separation of 0.70 J/m² for this one", "K₂Pt ends, before relaxing and in one cell of its face, in K, Pt at 1.1 Å, K at 2.2 Å", "FePt ends, before relaxing and in one cell of its face, in FePt, FePt at 2.2 Å", "FePt's (101) is (111) on the fcc-like axes that are often used for it", "the potential has no spin, and was given Cr in place of Fe", "in the search, ferromagnetic FePt kept its bulk's structure throughout"], "other_endings": [], "bonding": "shortest distance across 2.51 Å (Fe–Pt, the film's atom first); contacts within 1.17 times their covalent radii and 0.7 Å of both atoms' shortest: Fe–Pt 8.2 per nm² at 2.51–2.54 Å, Pt–Pt 4.1 per nm² at 2.82 Å, Pt–K 4.1 per nm² at 2.97 Å", "structure": {"cell_A": [[5.3, 0.0, 0.0], [-2.65, 4.59, 0.0], [0.0, 0.0, 51.2]], "symbols": "K Pt K K Pt K K Pt K K Pt K K Pt K K Pt K Fe Pt Fe Pt Fe Pt Fe Pt Fe Pt Fe Pt Fe Pt Fe Pt Fe Pt Fe Pt Fe Pt Fe Pt", "substrate_atoms": 18, "positions_from_the_learned_potential_A": [[0.01, 0.01, 6.59], [2.66, 1.54, 7.75], [0.01, 3.07, 8.83], [2.65, 1.53, 10.98], [0.0, 3.06, 12.05], [0.0, 0.0, 13.13], [0.0, 3.06, 15.3], [0.0, 0.0, 16.38], [2.65, 1.53, 17.46], [0.0, 0.0, 19.62], [2.65, 1.53, 20.71], [0.0, 3.06, 21.79], [2.65, 1.53, 23.95], [-0.0, 3.06, 25.03], [2.65, 4.58, 26.14], [0.02, 3.02, 28.37], [2.66, 4.55, 29.3], [2.68, 1.48, 30.41], [1.77, 2.02, 44.61], [0.45, 4.31, 44.61], [3.17, 1.21, 42.37], [0.52, 1.21, 42.37], [4.56, 0.41, 40.14], [1.91, 0.41, 40.14], [1.98, 1.9, 37.9], [0.66, 4.19, 37.9], [3.38, 1.09, 35.67], [0.73, 1.09, 35.67], [0.8, 2.58, 33.43], [2.12, 0.29, 33.43], [-2.2, 4.31, 44.61], [-0.88, 2.02, 44.61], [-0.81, 3.51, 42.37], [1.84, 3.51, 42.37], [0.59, 2.7, 40.14], [3.24, 2.7, 40.14], [-1.99, 4.19, 37.9], [-0.67, 1.9, 37.9], [-0.6, 3.39, 35.67], [2.05, 3.39, 35.67], [4.77, 0.29, 33.43], [3.45, 2.58, 33.43]], "relaxed_positions_A": [[0.01, 0.01, 6.59], [2.66, 1.54, 7.75], [0.01, 3.07, 8.83], [2.65, 1.53, 10.98], [0.0, 3.06, 12.05], [0.0, 0.0, 13.13], [0.0, 3.06, 15.3], [0.0, 0.0, 16.38], [2.65, 1.53, 17.46], [0.0, 0.0, 19.62], [2.65, 1.53, 20.71], [0.0, 3.06, 21.79], [2.65, 1.53, 23.95], [0.0, 3.06, 25.03], [2.61, 4.56, 26.0], [-0.09, 2.86, 28.29], [2.54, 4.33, 29.42], [2.6, 1.32, 28.84], [1.94, 3.08, 42.75], [0.61, 5.37, 42.75], [3.33, 2.27, 40.51], [0.68, 2.27, 40.51], [4.73, 1.47, 38.28], [2.08, 1.47, 38.28], [2.11, 2.99, 36.0], [0.8, 5.27, 36.08], [3.41, 2.26, 33.98], [0.74, 2.25, 33.73], [1.25, 3.52, 31.46], [2.56, 1.19, 31.81], [-2.04, 5.37, 42.75], [-0.71, 3.08, 42.75], [-0.64, 4.57, 40.51], [2.01, 4.57, 40.51], [0.75, 3.76, 38.28], [3.4, 3.76, 38.28], [-1.87, 5.28, 36.01], [-0.52, 2.97, 36.09], [-0.59, 4.52, 33.99], [2.09, 4.53, 33.73], [5.2, 1.21, 31.46], [3.93, 3.46, 31.71]], "largest_force_eV_per_A": 0.198}, "notes_on_the_results": {"warnings": ["The Fermi level has reached r²SCAN's own conduction band, whose carriers hold it back, so the barriers are less sure. The edges are read just behind the relaxed atoms.", "The joined cell has rearranged, moving an atom of K in K₂Pt by 1.6 Å, and another search could end elsewhere.", "Relaxation hadn't settled in the joined cell (0.20 eV/Å)."]}, "run_times": ["structure search with the learned potential PET-MAD and D3 (42 atoms): 131 s on 16 vCPUs (AMD EPYC).", "r²SCAN+rVV10 potentials and edges of a bulk crystal in our DFT code (3 atoms): 7 s on 16 vCPUs (AMD EPYC).", "HSE06 band edges of a bulk crystal in our DFT code (3 atoms): 7 s on 16 vCPUs (AMD EPYC).", "r²SCAN+rVV10 relaxation of a slab in our DFT code, 3 runs (18 to 42 atoms): 31 to 1,306 s each on 16 vCPUs (Intel Xeon).", "r²SCAN+rVV10 relaxation of a slab in our DFT code (42 atoms): 5,227 s on 16 vCPUs (Intel Xeon).", "r²SCAN+rVV10 relaxation of a slab in our DFT code (42 atoms): 3,778 s on 16 vCPUs (Intel Xeon).", "r²SCAN+rVV10 single point of a slab in our DFT code (42 atoms): 2,972 s on 16 vCPUs (Intel Xeon).", "r²SCAN+rVV10 single point of a slab in our DFT code, 2 runs (18 to 24 atoms): 21 to 163 s each on 16 vCPUs (AMD EPYC, Intel Xeon)."]}